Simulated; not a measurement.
{"subject": "Segregation of Ni to the Σ11 (113)[1-10] symmetric tilt boundary of Mo (bcc)", "series": ["Guests at the Σ11 (113)[1-10] symmetric tilt boundary of Mo (bcc), in which the guest changes", "Ni at the grain boundaries of Mo (bcc), in which the boundary changes", "Ni at the Σ11 (113)[1-10] symmetric tilt boundary of bcc metals, in which the host changes"], "method": "Plane-wave PAW r²SCAN, at a cutoff of 480 eV, with no spin–orbit coupling, zero-point energy or entropy. The periodic cell has 168 sites and one guest for every 0.99 nm² of the boundary, 10.0 Å from its images. Its size is fixed, and its second boundary, whose atoms are held, is 13.6 Å away. The learned potential PET-MAD proposed forms at the boundary from 31 starts. r²SCAN relaxed 7 of those forms, mostly the likeliest to be lowest. The perfect crystal, in a cell of 128 sites, was searched likewise. The starts had the guest both on sites and in holes, and an atom that it replaces goes to the perfect crystal. A guest beside a vacancy wasn't tried, and a large one may lie lower there. Relaxations ran to 0.015 eV/Å, looser than the program's default, on 4 k-points with a Gaussian smearing of 0.25 eV. Each energy is a single point on 22 k-points, at a smearing of 0.15 eV, with a search for lower electronic states, extrapolated to no smearing. In those the program solves a few k-points and interpolates to the rest, which isn't its default, and the search's trials take a coarser mesh. The other cells' meshes are about as dense. The other methods are such single points on r²SCAN's lowest structures, scaled to their own volume of Mo: PBEsol (360 eV, lengths × 0.9932) and RPBE (360 eV, lengths × 1.008). Neighbours are an element's atoms up to 1.25 times as far as its nearest. A segregation energy is a form's energy less that of the guest's lowest form in the perfect crystal, so a negative one means that the boundary binds it. Whether the guest would dissolve or precipitate isn't tested.", "known_errors": "In our tests on 14 cases in metals, twice the area moved the lowest segregation energy by 0.04 eV on average (6% of the mean size, and at most 0.20 eV), and the change in the work of separation by 0.05 eV on average (5% of the mean size, and at most 0.39 eV). Harder searches on other potentials found a form over 0.05 eV lower, in the bulk or at the boundary, in none of 40 random cases, and on the faces in 1 of 40.", "lab_check": "This sort missed its lab check, of segregation energies in metals. Differences between guests' enthalpies in one metal were off by 0.43 eV, or 139% of their measured size. The median of three of our higher-energy boundaries stood for a polycrystal. Ours is the lowest site's energy at 0 K, while a measurement is made hot, and averages over many sites.", "clean_boundary": {"method": "r²SCAN", "crystal": "bcc", "sigma": 11, "disorientation_deg": 50.48, "energy_J_m2": 2.032, "excess_volume_A": 0.28, "work_of_separation_J_m2": 4.6, "roomiest_hole_radius_A": 2.22, "roomiest_hole_radius_in_the_bulk_A": 1.76, "repeat_in_coincidence_cells": 1, "found_by": "A search of 5,109 trials on interatomic potentials, ranked by the learned PET-MAD, varied the grains' slide, the boundary's number of atoms and its repeat, at the crystal's composition. r²SCAN relaxed the lowest candidates, and this is the lowest of those that ended soundly, or the simplest that ties with it."}, "in_the_perfect_crystal": [{"form": "in place of Mo", "r²SCAN": {"site_without_the_guest": {"neighbours": "14 Mo at a mean 2.91 Å", "Voronoi_volume_A3": 15.6}, "guest_to_neighbours_A": {"Mo": [2.73, 2.73, 2.73, 2.73, 2.73, 2.74, 2.74, 2.74, 3.09, 3.09, 3.1, 3.1, 3.1, 3.1]}, "guest_Voronoi_volume_A3": 15.5, "largest_move_of_the_host_A": 0.06, "guest_Bader_charge_e": -0.45}}], "at_the_boundary": [{"form": "in place of Mo, 0.2 Å from the plane (the tightest site)", "such_places_per_nm2": 3.04, "r²SCAN": {"site_without_the_guest": {"neighbours": "11 Mo at a mean 2.77 Å", "Voronoi_volume_A3": 15.1}, "guest_to_neighbours_A": {"Mo": [2.43, 2.49, 2.62, 2.62, 2.64, 2.64, 2.65, 2.83, 2.84, 2.96, 2.96]}, "guest_Voronoi_volume_A3": 13.9, "largest_move_of_the_host_A": 0.17, "guest_Bader_charge_e": -0.75, "segregation_energy_eV": -1.53}}, {"form": "interstitial, 0.2 Å from the plane", "such_places_per_nm2": 6.07, "r²SCAN": {"nearest_site_of_the_clean_cell_A": 1.48, "guest_to_neighbours_A": {"Mo": [2.28, 2.44, 2.46, 2.49, 2.54, 2.56, 2.79]}, "guest_Voronoi_volume_A3": 14.3, "largest_move_of_the_host_A": 0.87, "guest_Bader_charge_e": -0.71, "segregation_energy_eV": -1.16}}, {"form": "in place of Mo, 1.5 Å from the plane", "such_places_per_nm2": 3.04, "r²SCAN": {"site_without_the_guest": {"neighbours": "11 Mo at a mean 2.80 Å", "Voronoi_volume_A3": 15.4}, "guest_to_neighbours_A": {"Mo": [2.44, 2.61, 2.64, 2.64, 2.64, 2.64, 2.82, 2.85, 2.86, 3.0, 3.0]}, "guest_Voronoi_volume_A3": 14.8, "largest_move_of_the_host_A": 0.2, "guest_Bader_charge_e": -0.59, "segregation_energy_eV": -0.99}}, {"form": "in place of Mo, 1.1 Å from the plane", "such_places_per_nm2": 3.04, "r²SCAN": {"site_without_the_guest": {"neighbours": "11 Mo at a mean 2.83 Å", "Voronoi_volume_A3": 15.8}, "guest_to_neighbours_A": {"Mo": [2.51, 2.59, 2.62, 2.62, 2.63, 2.69, 2.69, 2.83]}, "guest_Voronoi_volume_A3": 15.1, "largest_move_of_the_host_A": 0.19, "guest_Bader_charge_e": -0.55, "segregation_energy_eV": -0.96}}, {"form": "interstitial, 1.1 Å from the plane", "such_places_per_nm2": 3.04, "r²SCAN": {"nearest_site_of_the_clean_cell_A": 1.51, "guest_to_neighbours_A": {"Mo": [2.21, 2.38, 2.54, 2.54, 2.56, 2.65]}, "guest_Voronoi_volume_A3": 14.2, "largest_move_of_the_host_A": 0.7, "guest_Bader_charge_e": -0.68, "segregation_energy_eV": -0.89}}, {"form": "interstitial, 1.4 Å from the plane", "such_places_per_nm2": 3.04, "r²SCAN": {"nearest_site_of_the_clean_cell_A": 1.05, "guest_to_neighbours_A": {"Mo": [2.21, 2.35, 2.54, 2.55, 2.61, 2.65]}, "guest_Voronoi_volume_A3": 14.2, "largest_move_of_the_host_A": 1.16, "guest_Bader_charge_e": -0.69, "segregation_energy_eV": -0.84}}, {"form": "in place of Mo, 0.4 Å from the plane (the roomiest site)", "such_places_per_nm2": 3.04, "r²SCAN": {"site_without_the_guest": {"neighbours": "10 Mo at a mean 3.01 Å", "Voronoi_volume_A3": 19.8}, "guest_off_that_site_A": 0.33, "guest_to_neighbours_A": {"Mo": [2.74, 2.89, 2.91, 2.92, 2.94, 3.06, 3.11, 3.14, 3.2, 3.22, 3.22, 3.25, 3.27, 3.35, 3.37]}, "guest_Voronoi_volume_A3": 19.6, "largest_move_of_the_host_A": 0.06, "guest_Bader_charge_e": -0.22, "segregation_energy_eV": -0.11}}], "lowest_form": {"segregation_energy_eV": {"r²SCAN": -1.53, "PBEsol": -1.4, "RPBE": -1.29}, "agreement": "The methods agree on the sign. In r²SCAN, PBEsol and RPBE the boundary binds the guest. They span 0.24 eV, or 16% of the largest."}, "cohesion": {"method": "The cell is parted at the weakest cut that was found for the clean boundary (others may be as weak) by 13 Å of vacuum, with a dipole correction, and relaxed. The change in the work of separation is the guest's energy on the faces less that in its lowest form at the boundary (Rice and Wang's measure), so a positive one strengthens it and a negative one embrittles it. This is ideal brittle parting, with no plasticity, and it matters only as far as the guest gathers there. r²SCAN relaxed 3 of the potential's forms on the faces. Some places that would also draw an added Mo atom out of the perfect crystal aren't counted for an added guest.", "lab_check": "This sort passed its lab check, of the sign of a guest's effect on cohesion in metals. Most of those measurements are loose, and the size of the change is unchecked.", "with_the_guest_in_its_lowest_form_on_or_just_under_either_face": {"form": "in place of Mo, 0.2 Å beneath the outermost plane of a face", "r²SCAN": {"site_without_the_guest": {"neighbours": "5 Mo at a mean 2.65 Å"}, "guest_to_neighbours_A": {"Mo": [2.44, 2.53, 2.53, 2.6, 2.67]}, "largest_move_of_the_host_A": 0.13, "guest_Bader_charge_e": -0.6, "change_in_work_function_eV": 0.11, "segregation_energy_eV": -1.48}, "change_in_work_of_separation_eV_per_guest": {"r²SCAN": 0.06, "PBEsol": -0.02, "RPBE": -0.09}, "at_this_coverage": {"r²SCAN": {"J_m2": 0.01, "percent_of_the_clean_work": 0.2}}, "agreement": "The methods disagree on the sign. In RPBE it lowers the work of separation of the boundary. In r²SCAN it raises the work of separation of the boundary. In PBEsol the value is within 0.05 eV of zero. They span 0.15 eV, or 167% of the largest."}, "with_the_guest_left_where_that_cut_finds_it": "the same form"}, "structure": {"about": "The lowest form at the boundary, relaxed in r²SCAN, in Å, from the guest outwards. The boundary is normal to z.", "cell": [[6.684, 7.389, 0.0], [-6.684, 7.389, 0.0], [0.0, 0.0, 27.151]], "atoms": "Ni 0.00 0.00 0.00; Mo 0.00 -1.38 -2.00; Mo 0.00 -1.51 1.99; Mo -2.21 0.54 1.29; Mo 2.21 0.54 1.29; Mo 2.23 0.67 -1.23; Mo -2.23 0.67 -1.23; Mo 0.00 2.65 0.06; Mo 0.00 1.38 -2.47; Mo 0.00 1.25 2.55; Mo 2.11 -2.04 0.33; Mo -2.11 -2.05 0.33; Mo -2.21 -0.68 -3.42; Mo 2.21 -0.68 -3.43; Mo 0.00 -3.96 -1.40; Mo 2.22 -0.81 3.49; Mo -2.22 -0.80 3.49; Mo -2.23 3.28 1.51; Mo 2.23 3.28 1.51; Mo 2.23 3.40 -1.39; Mo -2.23 3.41 -1.39; Mo 0.00 -4.11 1.52; Mo -4.46 -0.12 0.00; Mo 4.46 -0.12 0.00; Mo 0.00 0.03 -4.84; Mo 0.00 3.91 2.94; Mo 0.00 -0.11 4.89; Mo -2.23 -3.33 -2.82; Mo 2.23 -3.33 -2.82; Mo 0.00 4.04 -2.82; Mo -2.23 2.07 -3.89; Mo 2.23 2.07 -3.89; Mo 2.23 1.94 3.97; Mo -2.23 1.94 3.97; Mo 2.22 -3.46 2.92; Mo -2.22 -3.46 2.92; Mo 0.00 -2.68 -4.33; Mo -4.47 -1.41 -2.12; Mo 4.47 -1.41 -2.12; Mo -4.45 -1.53 2.11; Mo 4.45 -1.53 2.11; Mo 0.00 -2.81 4.42; Mo 2.22 -4.76 0.06; Mo -2.22 -4.76 0.06; Mo 0.00 5.27 0.30; Mo -4.47 1.41 -2.54; Mo -4.46 1.28 2.61; Mo 4.47 1.41 -2.54; Mo 4.46 1.28 2.61; Mo 0.00 2.70 -5.30; Mo 0.00 2.58 5.38; Mo 2.22 -2.01 -5.76; Mo -2.22 -2.01 -5.76; Mo 0.00 -5.30 -3.91; Mo -4.45 0.03 -4.86; Mo 4.45 0.03 -4.86; Mo 2.23 -2.14 5.83; Mo -2.23 -2.14 5.83; Mo 4.45 -0.11 4.91; Mo -4.45 -0.11 4.91; Mo -2.23 0.68 -6.25; Mo 2.23 0.68 -6.25; Mo 2.22 0.56 6.33; Mo -2.23 0.56 6.33; Mo 2.23 4.58 4.42; Mo -2.23 4.58 4.41; Mo 0.00 -5.45 4.00; Mo 2.23 4.70 -4.35; Mo -2.23 4.70 -4.35; Mo 0.00 -6.72 -1.26; Mo 0.00 -6.82 1.32; Mo 0.00 -1.33 -7.22; Mo -2.23 -4.68 -5.32; Mo 2.23 -4.68 -5.32; Mo 0.00 -1.46 7.29; Mo 0.00 6.58 3.50; Mo 0.00 6.71 -3.46; Mo -2.23 -4.81 5.40; Mo 2.23 -4.81 5.40; Mo 0.00 1.36 -7.71; Mo 0.00 -4.01 -6.73; Mo 2.23 3.37 -6.73; Mo -2.23 3.37 -6.73; Mo 0.00 5.25 5.84; Mo 2.23 3.25 6.81; Mo -2.23 3.25 6.81; Mo 0.00 1.24 7.77; Mo 0.00 5.37 -5.78; Mo 0.00 -4.14 6.82; Mo 4.45 -1.33 -7.23; Mo -4.45 -1.33 -7.23; Mo 4.45 -1.46 7.29; Mo -4.45 -1.46 7.29; Mo 2.23 -0.68 -8.63; Mo -2.23 -0.68 -8.63; Mo 2.23 -0.80 8.69; Mo -2.23 -0.80 8.69; Mo 4.45 1.36 -7.71; Mo -4.46 1.36 -7.71; Mo 4.45 1.24 7.78; Mo -4.46 1.24 7.78; Mo 0.00 4.03 -8.16; Mo 2.23 -3.36 -8.16; Mo -2.23 -3.36 -8.16; Mo 0.00 3.91 8.23; Mo 0.00 -6.70 -6.27; Mo -2.23 -3.48 8.24; Mo 2.23 -3.48 8.24; Mo 0.00 -6.83 6.33; Mo 2.23 2.03 -9.14; Mo -2.23 2.03 -9.14; Mo 2.23 1.92 9.21; Mo -2.23 1.92 9.21; Mo 0.00 -2.72 -9.57; Mo 0.00 0.02 -10.06; Mo 0.00 -2.84 9.65; Mo 0.00 -0.09 10.10; Mo 0.00 -5.36 -9.14; Mo 0.00 -5.47 9.21; Mo 2.23 4.67 -9.57; Mo -2.23 4.67 -9.56; Mo 2.23 4.54 9.65; Mo -2.23 4.54 9.65; Mo 0.00 6.59 8.70; Mo 0.00 6.71 -8.64; Mo 0.00 2.69 -10.63; Mo 4.45 0.02 -10.06; Mo -4.46 0.02 -10.06; Mo 4.45 -0.09 10.10; Mo -4.46 -0.09 10.10; Mo 0.00 2.58 10.74; Mo 2.23 -2.06 -10.96; Mo -2.23 -2.06 -10.96; Mo 2.23 -2.16 11.04; Mo -2.23 -2.16 11.04; Mo 2.23 0.74 -11.43; Mo -2.23 0.74 -11.43; Mo 2.23 0.65 11.45; Mo -2.23 0.65 11.45; Mo 2.23 -4.70 -10.63; Mo -2.23 -4.70 -10.63; Mo 2.23 -4.81 10.74; Mo -2.23 -4.81 10.74; Mo 0.00 5.33 -10.96; Mo 0.00 5.23 11.04; Mo 0.00 -1.35 -12.26; Mo 0.00 -1.42 12.31; Mo 2.23 3.32 -12.05; Mo -2.23 3.32 -12.05; Mo 0.00 -4.07 -12.05; Mo 2.23 3.23 12.17; Mo -2.23 3.23 12.17; Mo 0.00 -4.16 12.17; Mo 4.45 -1.35 -12.26; Mo -4.46 -1.35 -12.26; Mo 4.45 -1.42 12.31; Mo -4.46 -1.42 12.31; Mo 0.00 -6.65 -11.43; Mo 0.00 -6.74 11.45; Mo 0.00 1.36 -13.31; Mo 2.23 -0.61 -13.56; Mo -2.23 -0.61 -13.56; Mo 0.00 4.00 -13.52; Mo 4.45 1.36 -13.31; Mo -4.46 1.36 -13.31; Mo 2.23 -3.39 -13.52; Mo -2.23 -3.39 -13.52; Mo 0.00 6.78 -13.56"}, "run_times": ["relaxations with the learned potential PET-MAD, which propose the guest's sites, 3 runs (128 to 168 atoms): 127 to 226 s each on 16 vCPUs (AMD EPYC).", "r²SCAN relaxation (128 atoms): 139 s on 8 vCPUs (AMD EPYC).", "r²SCAN relaxation, in which at least one calculation stopped for want of memory, 2 runs: 397 to 424 s each on 8 vCPUs (AMD EPYC).", "r²SCAN relaxation (128 atoms): 18 s on one H200.", "r²SCAN relaxation, 6 runs (129 to 168 atoms): 16 to 61 s each on one H100.", "r²SCAN single point, with a search for lower electronic states, in the DFT code, 8 runs (128 to 169 atoms): 39 to 114 s each on one H100.", "r²SCAN single point, with a search for lower electronic states, in the DFT code (128 atoms): 38 s on one H200.", "PBEsol stresses of the perfect crystal, for its lattice, in the DFT code (1 atoms): 5 s on 16 vCPUs (AMD EPYC).", "PBEsol single point, with a search for lower electronic states, in the DFT code (128 atoms): 30 s on one H200.", "PBEsol single point, with a search for lower electronic states, in the DFT code, 5 runs (128 to 168 atoms): 22 to 38 s each on one H100.", "RPBE stresses of the perfect crystal, for its lattice, in the DFT code (1 atoms): 4 s on 16 vCPUs (AMD EPYC).", "RPBE single point, with a search for lower electronic states, in the DFT code, 2 runs (128 atoms): 15 to 21 s each on one H200.", "r²SCAN relaxation, 5 runs (168 atoms): 391 to 2,258 s each on 16 vCPUs (AMD EPYC, AMD EPYC 9755, Intel Xeon).", "r²SCAN relaxation, in which at least one calculation stopped for want of memory, 7 runs: 806 to 2,424 s each on 16 vCPUs (AMD EPYC, Intel Xeon).", "r²SCAN relaxation, 7 runs (168 to 169 atoms): 429 to 1,417 s each on 32 vCPUs (AMD EPYC, Intel Xeon).", "r²SCAN single point, with a search for lower electronic states, in the DFT code (168 atoms): 2,915 s on 16 vCPUs (Intel Xeon).", "r²SCAN single point, with a search for lower electronic states, in the DFT code, 3 runs (168 to 169 atoms): 569 to 610 s each on 32 vCPUs (AMD EPYC, Intel Xeon).", "RPBE single point, with a search for lower electronic states, in the DFT code, 4 runs (168 atoms): 26 to 48 s each on one H100."]}